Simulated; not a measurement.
{"material": "I4/mcm W₅Si₃(100) on Pca2₁ HfO₂(100)", "family": "metals on semiconductors and insulators", "design": {"substrate": "HfO2 Pca2_1", "film": "W5Si3", "fit": 1}, "method": "One abrupt interface between two stoichiometric slabs in vacuum, at 0 K, with the film strained to the substrate. Indices are on the axes of each space group's standard setting. Each crystal was relaxed beforehand in r²SCAN+rVV10 in VASP. The learned potential PET-MAD ranked its faces and endings, and with D3 chose the arrangement, and but for magnetic metals and some other magnets set the film's thinning and inner displacements and each slab's far face, which DFT holds as they are. r²SCAN+rVV10 in our DFT code (PAW, 480 eV, dipole correction) relaxed up to 6 Å on each side of the interface, and the same atoms of each slab alone, for up to three pairs of endings. The values are those of the pair with the highest work of separation less the cost of its two cuts, which is the potential's less what the bare slabs gain in DFT. Band edges are those of the unstrained bulk crystals in HSE06, plus any spin–orbit shift from r²SCAN in VASP, lined up by the atoms' potentials in each slab's middle, and followed to the interface along any field there.", "check_against_measurements": {"summary": "The barriers were compared with published measurements on 249 pairs, whatever face was measured and with a pair's two barriers related by its measured gap, and were 0.45 eV off for electrons and 0.53 for holes (root mean square), with the largest misses on wide gaps. Their differences between two substrates under one metal beat predicting none, though for electrons only narrowly without the gaps of over 5 eV, but those between two metals on one substrate didn't: they were 0.44 eV off against 0.38, though 70% of those measured at 0.2 eV or more had the right sign. The works were compared with those of 62 pairs, mostly from liquid drops on ceramics or glass and then raised by 28% (the median by which the solid metals' calculated surface energies exceed their liquids' measured surface tensions), and were 0.76 J/m² too high on average, most of all on nitrides, SiC and diamond, and their differences were worse than predicting none (1.04 against 0.54 J/m²). The dipole is unchecked. Where two metals' barriers were calculated to differ by 0.65 eV or more, the measured difference was typically a third of that, so a ranking of metals is the calculation's, and may not hold in real contacts. The 25 electron barriers that were calculated at 0.6 eV or less, with 1.5 eV or more for holes, were 0.5 eV too low on average. About a fifth of the library was added after this comparison: most of its magnets, ordered alloys and semimetals, every crystal of over 24 atoms, and those with Pr, Nd or a noble gas. Eleven electron barriers with those metals, seven of them Cr's, were then 0.77 eV off, or 0.43 without Cr on BN, which was 2.2 eV too low. Three more were stopped unfinished.", "properties": {"electron barrier": {"bar": "missed, with an error in a change of substrate of 0.63 eV, against a bar of 0.40 and 1.31 for predicting no change", "least_change_taken_as_resolved": "0.65 eV"}, "hole barrier": {"bar": "missed, with an error in a change of substrate of 0.80 eV, against a bar of 0.40 and 1.71 for predicting no change", "least_change_taken_as_resolved": "0.8 eV"}}, "failed": {"a barrier's change between two metals on one substrate": "an error of 0.44 eV, against a bar of 0.40 and 0.38 for predicting no change", "work of separation": "an error in a change of 1.04 J/m², against a bar of 0.45 and 0.54 for predicting no change"}}, "known_limit": "Against measurements of liquid metals on crystals with a gap, this method's works of separation did worse than predicting no change. They are those of ideal, clean faces, and can be many times the measured ones, above all on diamond, SiC and nitrides.", "warnings": ["Nothing tests how far the two crystals would react in time, or whether this interface could be grown. Other faces, endings or oxygen contents can give very different values."], "caution": "Some of these results are doubtful; see the notes after them.", "substrate": {"formula": "HfO2", "space_group": "Pca2_1", "lattice_lengths_A": [5.223, 5.015, 5.037], "face": "(100)", "cells_in_the_ending": 1, "outer_planes_before_relaxing": "O, O at 0.5 Å, Hf at 1.1 Å, Hf at 1.4 Å (the cut goes through a plane of O₂, and leaves it partly filled, with O)", "on_the_relaxed_bare_face": "each element's outermost atom lies at a depth of 0.0 Å for O and 0.9 Å for Hf", "hse06_gap_eV": 6.04, "r2scan_rvv10_gap_without_spin_orbit_coupling_eV": 4.95, "spin_orbit_coupling_included": true, "bare_ionisation_energy_eV": 8.8, "bare_electron_affinity_eV": 2.76}, "film": {"formula": "W5Si3", "space_group": "I4/mcm", "lattice_lengths_A": [9.595, 9.595, 4.925], "face": "(100)", "cells_in_the_ending": 1, "outer_planes_before_relaxing": "W₂, Si₂ at 1.0 Å, W₂ at 1.9 Å, W₂Si₂ at 2.7 Å", "on_the_relaxed_bare_face": "each element's outermost atom lies at a depth of 0.0 Å for W and 0.4 Å for Si", "note": "The lattice lengths are the unstrained crystal's, and the bare levels the strained film's.", "bare_work_function_eV": 4.38}, "fit": "1 cell of W₅Si₃(100) on 2 of HfO₂(100), with [001] along [001], in 50.5 Å² and 132 atoms; the film is strained by +4.5% and +2.3% in the plane and −2.1% along its normal", "values": {"electron_barrier_eV": 1.65, "hole_barrier_eV": 4.39, "work_of_separation_J_per_m2": 1.63, "shortest_distance_across_A": 1.99, "interface_dipole_eV": -0.03}, "standard_errors": {}, "definitions": {"electron_barrier_eV": "The substrate's conduction edge less the Fermi level.", "hole_barrier_eV": "The Fermi level less the substrate's valence edge.", "work_of_separation_J_per_m2": "The energy to part the interface into two relaxed slabs, with the film still strained.", "shortest_distance_across_A": "The shortest distance between an atom of the substrate and one of the film.", "interface_dipole_eV": "How far joining raises the film's levels against the substrate's, from where a common vacuum level puts them."}, "search": ["the learned potential PET-MAD, with D3's dispersion, relaxed 32 placings, and has a work of separation of 1.72 J/m² for this one", "HfO₂ ends, before relaxing and in one cell of its face, in O, O at 0.5 Å, Hf at 1.1 Å, Hf at 1.4 Å (the cut goes through a plane of O₂, and leaves it partly filled, with O)", "W₅Si₃ ends, before relaxing and in one cell of its face, in W₂, Si₂ at 1.0 Å, W₂ at 1.9 Å, W₂Si₂ at 2.7 Å"], "other_endings": [], "bonding": "shortest distance across 1.99 Å (W–O, the film's atom first); contacts within 1.17 times their covalent radii and 0.7 Å of both atoms' shortest: W–O 4.0 per nm² at 1.99–2.01 Å", "structure": {"cell_A": [[0.0, 5.037, 0.0], [-10.029, 0.0, 0.0], [0.0, 0.0, 48.0]], "symbols": "O O Hf Hf O O O O Hf Hf O O O O Hf Hf O O O O Hf Hf O O O O Hf Hf O O O O Hf Hf O O O O Hf Hf O O O O Hf Hf O O O O Hf Hf O O O O Hf Hf O O O O Hf Hf O O O O Hf Hf O O O O Hf Hf O O O O Hf Hf O O W W Si Si W W W W Si Si W W Si Si W W W W Si Si W W W W Si Si W W Si Si W W W W Si Si W W W W Si Si W W Si Si W W", "substrate_atoms": 84, "positions_from_the_learned_potential_A": [[-10.01, 3.82, 7.23], [-2.55, 1.13, 7.42], [-3.81, 2.53, 8.17], [-1.22, 4.99, 8.35], [-2.29, 3.43, 9.04], [-4.93, 1.29, 9.28], [-4.91, 3.79, 9.82], [-2.28, 0.84, 10.16], [-1.2, 2.52, 10.76], [-3.84, 5.01, 11.08], [-2.84, 3.27, 11.65], [-0.18, 1.26, 12.08], [-0.19, 3.77, 12.38], [-2.87, 0.69, 12.87], [-3.85, 2.52, 13.39], [-1.17, 0.0, 13.73], [-2.15, 3.21, 14.25], [-4.81, 1.26, 14.78], [-4.81, 3.78, 14.94], [-2.15, 0.69, 15.48], [-1.17, 2.52, 16.0], [-3.85, 0.0, 16.34], [-2.87, 3.21, 16.86], [-0.2, 1.26, 17.4], [-0.2, 3.78, 17.56], [-2.87, 0.69, 18.09], [-3.85, 2.52, 18.61], [-1.17, 0.0, 18.95], [-2.15, 3.21, 19.47], [-4.83, 1.26, 20.0], [-4.82, 3.78, 20.31], [-2.21, 0.78, 20.7], [-1.19, 2.5, 21.23], [-3.86, 0.05, 21.59], [-2.69, 3.46, 22.25], [-0.09, 1.28, 22.51], [-0.11, 3.76, 23.01], [-2.76, 0.94, 23.3], [-3.81, 2.53, 23.97], [-1.34, 4.9, 24.09], [-2.51, 3.62, 25.01], [-4.94, 1.44, 25.19], [-5.0, 3.82, 7.23], [-7.57, 1.13, 7.42], [-8.83, 2.53, 8.17], [-6.24, 4.99, 8.35], [-7.31, 3.43, 9.04], [-9.95, 1.29, 9.28], [-9.92, 3.79, 9.82], [-7.29, 0.84, 10.16], [-6.21, 2.52, 10.76], [-8.85, 5.01, 11.08], [-7.85, 3.27, 11.65], [-5.2, 1.26, 12.08], [-5.21, 3.77, 12.38], [-7.88, 0.69, 12.87], [-8.86, 2.52, 13.39], [-6.18, 0.0, 13.73], [-7.16, 3.21, 14.25], [-9.83, 1.26, 14.78], [-9.83, 3.78, 14.94], [-7.16, 0.69, 15.48], [-6.18, 2.52, 16.0], [-8.86, 0.0, 16.34], [-7.88, 3.21, 16.86], [-5.22, 1.26, 17.4], [-5.22, 3.78, 17.56], [-7.88, 0.69, 18.09], [-8.86, 2.52, 18.61], [-6.18, 0.0, 18.95], [-7.16, 3.21, 19.47], [-9.84, 1.24, 19.99], [-9.84, 3.77, 20.26], [-7.19, 0.73, 20.72], [-6.22, 2.5, 21.22], [-8.85, 5.02, 21.56], [-7.79, 3.29, 22.18], [-5.16, 1.36, 22.59], [-5.09, 3.92, 23.13], [-7.75, 0.83, 23.37], [-8.82, 2.43, 23.88], [-6.15, 0.16, 24.28], [-7.35, 3.56, 24.84], [-0.13, 1.21, 24.99], [-9.24, 3.63, 40.77], [-7.95, 1.12, 40.76], [-0.37, 1.1, 40.17], [-6.79, 3.62, 40.18], [-5.89, 1.1, 39.14], [-1.26, 3.62, 39.14], [-8.58, 4.88, 38.44], [-8.58, 2.37, 38.44], [-3.57, 4.89, 38.75], [-3.57, 2.36, 38.75], [-1.35, 1.11, 37.85], [-5.8, 3.63, 37.86], [-6.89, 1.11, 36.88], [-0.25, 3.62, 36.88], [-4.28, 1.11, 36.47], [-2.86, 3.63, 36.47], [-7.77, 3.63, 35.91], [-9.4, 1.11, 35.91], [-5.24, 3.64, 35.4], [-1.91, 1.1, 35.41], [-0.8, 3.62, 34.51], [-6.35, 1.11, 34.5], [-3.58, 2.37, 33.82], [-3.57, 4.89, 33.82], [-8.59, 2.37, 33.82], [-8.59, 4.89, 33.82], [-6.35, 3.63, 33.14], [-0.8, 1.1, 33.13], [-1.92, 3.61, 32.23], [-5.23, 1.11, 32.22], [-9.42, 3.62, 31.74], [-7.76, 1.11, 31.73], [-2.87, 1.11, 31.17], [-4.27, 3.63, 31.17], [-0.26, 1.09, 30.78], [-6.87, 3.63, 30.77], [-5.77, 1.13, 29.74], [-1.37, 3.63, 29.77], [-8.57, 4.89, 29.29], [-8.59, 2.37, 29.27], [-3.58, 4.88, 28.88], [-3.57, 2.37, 28.86], [-1.23, 1.11, 28.52], [-5.93, 3.61, 28.48], [-6.87, 1.04, 27.48], [-0.29, 3.67, 27.52], [-7.92, 3.62, 26.76], [-9.32, 1.12, 26.79]], "relaxed_positions_A": [[-10.01, 3.82, 7.23], [-2.55, 1.13, 7.42], [-3.81, 2.53, 8.17], [-1.22, 4.99, 8.35], [-2.29, 3.43, 9.04], [-4.93, 1.29, 9.28], [-4.91, 3.79, 9.82], [-2.28, 0.84, 10.16], [-1.2, 2.52, 10.76], [-3.84, 5.01, 11.08], [-2.84, 3.27, 11.65], [-0.18, 1.26, 12.08], [-0.19, 3.77, 12.38], [-2.87, 0.69, 12.87], [-3.85, 2.52, 13.39], [-1.17, 0.0, 13.73], [-2.15, 3.21, 14.25], [-4.81, 1.26, 14.78], [-4.81, 3.78, 14.94], [-2.15, 0.69, 15.48], [-1.17, 2.52, 16.0], [-3.85, 0.0, 16.34], [-2.87, 3.21, 16.86], [-0.2, 1.26, 17.4], [-0.2, 3.78, 17.56], [-2.87, 0.69, 18.09], [-3.85, 2.52, 18.61], [-1.17, 0.0, 18.95], [-2.15, 3.21, 19.47], [-4.82, 1.26, 19.97], [-4.82, 3.78, 20.27], [-2.17, 0.74, 20.69], [-1.17, 2.49, 21.25], [-3.83, 0.01, 21.61], [-2.72, 3.37, 22.21], [-0.05, 1.3, 22.45], [-0.11, 3.81, 23.02], [-2.73, 0.88, 23.31], [-3.8, 2.47, 23.98], [-1.32, 4.87, 24.21], [-2.56, 3.58, 25.02], [-4.91, 1.37, 25.17], [-5.0, 3.82, 7.23], [-7.57, 1.13, 7.42], [-8.83, 2.53, 8.17], [-6.24, 4.99, 8.35], [-7.31, 3.43, 9.04], [-9.95, 1.29, 9.28], [-9.92, 3.79, 9.82], [-7.29, 0.84, 10.16], [-6.21, 2.52, 10.76], [-8.85, 5.01, 11.08], [-7.85, 3.27, 11.65], [-5.2, 1.26, 12.08], [-5.21, 3.77, 12.38], [-7.88, 0.69, 12.87], [-8.86, 2.52, 13.39], [-6.18, 0.0, 13.73], [-7.16, 3.21, 14.25], [-9.83, 1.26, 14.78], [-9.83, 3.78, 14.94], [-7.16, 0.69, 15.48], [-6.18, 2.52, 16.0], [-8.86, 0.0, 16.34], [-7.88, 3.21, 16.86], [-5.22, 1.26, 17.4], [-5.22, 3.78, 17.56], [-7.88, 0.69, 18.09], [-8.86, 2.52, 18.61], [-6.18, 0.0, 18.95], [-7.16, 3.21, 19.47], [-9.83, 1.24, 19.94], [-9.84, 3.77, 20.25], [-7.17, 0.74, 20.69], [-6.2, 2.5, 21.24], [-8.83, 5.03, 21.57], [-7.8, 3.3, 22.14], [-5.15, 1.31, 22.56], [-5.08, 3.88, 23.09], [-7.75, 0.82, 23.34], [-8.82, 2.44, 23.89], [-6.15, 0.13, 24.26], [-7.26, 3.49, 24.73], [-0.25, 1.39, 24.91], [-9.31, 3.62, 40.63], [-8.02, 1.11, 40.63], [-0.44, 1.09, 40.04], [-6.86, 3.61, 40.04], [-5.96, 1.09, 39.01], [-1.33, 3.61, 39.01], [-8.65, 4.87, 38.31], [-8.65, 2.36, 38.31], [-3.64, 4.88, 38.62], [-3.64, 2.35, 38.62], [-1.42, 1.1, 37.72], [-5.87, 3.62, 37.72], [-6.96, 1.1, 36.74], [-0.32, 3.61, 36.74], [-4.35, 1.1, 36.33], [-2.93, 3.61, 36.34], [-7.84, 3.62, 35.77], [-9.47, 1.1, 35.78], [-5.3, 3.63, 35.27], [-1.98, 1.09, 35.27], [-0.87, 3.61, 34.37], [-6.42, 1.1, 34.37], [-3.64, 2.36, 33.69], [-3.64, 4.88, 33.68], [-8.66, 2.36, 33.68], [-8.66, 4.87, 33.69], [-6.42, 3.62, 33.0], [-0.87, 1.09, 33.0], [-1.97, 3.61, 32.1], [-5.31, 1.09, 32.1], [-9.46, 3.61, 31.57], [-7.85, 1.1, 31.58], [-2.92, 1.1, 31.07], [-4.35, 3.61, 31.07], [-0.32, 1.11, 30.63], [-6.95, 3.62, 30.63], [-5.85, 1.13, 29.63], [-1.45, 3.59, 29.65], [-8.66, 4.87, 29.13], [-8.65, 2.36, 29.07], [-3.66, 4.87, 28.75], [-3.65, 2.36, 28.74], [-1.32, 1.1, 28.41], [-6.01, 3.61, 28.37], [-6.95, 1.08, 27.38], [-0.33, 3.63, 27.41], [-7.95, 3.71, 26.6], [-9.39, 1.04, 26.66]], "largest_force_eV_per_A": 0.068}, "notes_on_the_results": {"warnings": ["HfO₂'s bare levels, and so the dipole, are those of its partly filled plane, and may be far from a real surface's. So may the line-up, where the crystals hardly bond."]}, "run_times": ["structure search with the learned potential PET-MAD and D3 (132 atoms): 222 s on 16 vCPUs (AMD EPYC).", "r²SCAN+rVV10 potentials and edges of a bulk crystal in our DFT code (12 atoms): 10 s on 16 vCPUs (Intel Xeon).", "HSE06 band edges of a bulk crystal in our DFT code (12 atoms): 11 s on 16 vCPUs (AMD EPYC).", "r²SCAN+rVV10 relaxation of a slab in our DFT code, 3 runs (48 to 132 atoms): 84 to 1,291 s each on 16 vCPUs (Intel Xeon).", "r²SCAN+rVV10 single point of a slab in our DFT code, 3 runs (48 to 132 atoms): 73 to 685 s each on 16 vCPUs (Intel Xeon)."]}